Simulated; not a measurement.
{"formula": "Ba8CaB6N12", "space_group": "Pm-3m", "property": "phonon spectrum", "method": {"name": "harmonic phonons by finite displacements in r²SCAN", "program": "Our DFT code for the forces and phonopy 4.13 for the interpolation, with our own scripts for the force constants and sums", "known_error": "In our tests of r²SCAN, 11 of 136 crystals with a measured structure had an imaginary mode, and in 7 crystals whose lowest mode was at 20i to 73i cm⁻¹, VASP's lay within 9 cm⁻¹ of it."}, "notes": ["The force constants are from frozen waves at 4 distinct wavevectors, on a superlattice that is at least 15 Å across.", "The LO–TO splitting is from Born charges and ε∞ found by perturbation theory in our DFT code with r²SCAN.", "The optical frequencies at Γ are without the shift of the longitudinal modes.", "The zone's boundary is listed only where a wave doubles the cell.", "But for a few atoms, the crystal's cell is nearly 2 copies of a smaller one.", "The smaller cell's bands and phonon branches are folded into this one's zone, so a gap may be direct, or a state or mode lie at Γ, only by that folding.", "The dispersion's lines are in the reciprocal axes of the conventional cell, and run from Γ up to the wave that doubles the primitive cell. A point with * is interpolated, which is least sure for the lowest branches, and can make a real mode imaginary. At ζ = 0 the longitudinal modes have their shift for that direction.", "A negative frequency is an imaginary one.", "The remaining notes are on the crystal's structure and ground state.", "The gap in r²SCAN is typically 20 to 30% too narrow, by our tests."], "caution": "Some of these results are doubtful; see the notes after them.", "structure": {"cell": {"a": 7.914}, "sites": [["Ba", "8g", 0.2613, 0.2613, 0.2613], ["Ca", "1a", 0, 0, 0], ["B", "3c", 0, 0.5, 0.5], ["B", "3d", 0.5, 0, 0], ["N", "6e", 0.3286, 0, 0], ["N", "6f", 0.1691, 0.5, 0.5]], "relaxed_in": "r²SCAN", "starting_structure": "a guess, made by putting other elements into another crystal's structure, and relaxing or resizing it with learned potentials"}, "values": {"has_imaginary_modes": true, "most_imaginary_frequency_cm-1": -15, "most_imaginary_at": "Γ", "highest_frequency_cm-1": 1758, "optical_frequencies_at_gamma_cm-1": [-15, -15, -15, 52, 52, 65, 67, 67, 67, 92, 92, 92, 96, 96, 96, 100, 100, 100, 132, 132, 132, 140, 140, 159, 160, 160, 160, 171, 171, 171, 180, 180, 180, 188, 188, 188, 205, 205, 205, 205, 205, 205, 233, 233, 233, 234, 234, 234, 307, 307, 307, 322, 322, 322, 600, 600, 600, 600, 600, 600, 604, 604, 604, 610, 610, 610, 1014, 1014, 1023, 1056, 1056, 1058, 1615, 1615, 1615, 1726, 1726, 1726], "highest_longitudinal_frequency_at_gamma_cm-1": 1739, "frequencies_at_zone_boundary_cm-1": {"X": [22, 31, 31, 36, 36, 52, 61, 65, 65, 65, 80, 83, 83, 88, 89, 95, 95, 104, 107, 108, 112, 112, 127, 134, 134, 135, 160, 160, 166, 166, 174, 177, 177, 190, 195, 195, 202, 202, 204, 213, 213, 213, 220, 220, 226, 226, 227, 228, 228, 267, 274, 305, 309, 309, 310, 310, 331, 600, 600, 600, 600, 602, 603, 605, 607, 607, 607, 607, 610, 1014, 1015, 1020, 1056, 1057, 1057, 1617, 1617, 1639, 1723, 1723, 1740], "M": [37, 37, 42, 53, 61, 65, 65, 68, 77, 77, 79, 79, 79, 86, 86, 88, 88, 100, 104, 109, 114, 114, 115, 128, 135, 136, 156, 161, 169, 172, 172, 180, 184, 184, 191, 199, 199, 207, 207, 214, 221, 221, 222, 224, 229, 229, 229, 230, 230, 265, 271, 281, 294, 303, 303, 345, 345, 600, 600, 602, 603, 603, 604, 605, 607, 607, 607, 607, 608, 1014, 1014, 1017, 1057, 1057, 1057, 1601, 1617, 1651, 1710, 1723, 1746], "R": [60, 60, 60, 64, 64, 64, 70, 70, 70, 76, 76, 76, 77, 77, 83, 83, 93, 93, 93, 97, 119, 119, 119, 120, 135, 135, 157, 157, 171, 171, 171, 172, 172, 172, 198, 198, 198, 204, 204, 204, 219, 219, 219, 221, 221, 221, 224, 240, 240, 240, 266, 319, 319, 319, 327, 327, 327, 602, 602, 602, 604, 604, 604, 605, 605, 605, 608, 608, 608, 1014, 1014, 1014, 1056, 1056, 1056, 1601, 1601, 1665, 1710, 1710, 1758]}, "dispersion_cm-1": {"(ζ, 0, 0)": {"ζ = 0": [-15, -15, -15, 0, 0, 0, 52, 52, 65, 67, 67, 67, 92, 92, 92, 96, 96, 97, 100, 100, 100, 132, 132, 140, 140, 156, 159, 160, 160, 167, 171, 171, 178, 180, 180, 180, 188, 188, 188, 205, 205, 205, 205, 205, 233, 233, 233, 234, 234, 234, 299, 307, 307, 322, 322, 322, 336, 600, 600, 600, 600, 600, 604, 604, 604, 605, 610, 610, 611, 1014, 1014, 1023, 1056, 1056, 1058, 1615, 1615, 1638, 1726, 1726, 1739], "ζ = 1/4*": [12, 21, 21, 23, 23, 51, 52, 57, 66, 66, 66, 69, 88, 88, 94, 94, 97, 99, 102, 107, 107, 130, 133, 133, 135, 142, 160, 160, 169, 169, 171, 178, 179, 179, 186, 188, 191, 195, 195, 208, 208, 210, 210, 226, 227, 228, 228, 230, 234, 234, 302, 306, 306, 308, 317, 317, 334, 600, 600, 600, 600, 601, 604, 605, 605, 605, 609, 609, 611, 1014, 1015, 1021, 1056, 1056, 1058, 1616, 1616, 1639, 1724, 1724, 1739], "ζ = 1/2": [22, 31, 31, 36, 36, 52, 61, 65, 65, 65, 80, 83, 83, 88, 89, 95, 95, 104, 107, 108, 112, 112, 127, 134, 134, 135, 160, 160, 166, 166, 174, 177, 177, 190, 195, 195, 202, 202, 204, 213, 213, 213, 220, 220, 226, 226, 227, 228, 228, 267, 274, 305, 309, 309, 310, 310, 331, 600, 600, 600, 600, 602, 603, 605, 607, 607, 607, 607, 610, 1014, 1015, 1020, 1056, 1057, 1057, 1617, 1617, 1639, 1723, 1723, 1740]}, "(ζ, ζ, 0)": {"ζ = 0": [-15, -15, -15, 0, 0, 0, 52, 52, 65, 67, 67, 67, 92, 92, 92, 96, 96, 97, 100, 100, 100, 132, 132, 140, 140, 156, 159, 160, 160, 167, 171, 171, 178, 180, 180, 180, 188, 188, 188, 205, 205, 205, 205, 205, 233, 233, 233, 234, 234, 234, 299, 307, 307, 322, 322, 322, 336, 600, 600, 600, 600, 600, 604, 604, 604, 605, 610, 610, 611, 1014, 1014, 1023, 1056, 1056, 1058, 1615, 1615, 1638, 1726, 1726, 1739], "ζ = 1/4*": [23, 29, 32, 36, 39, 54, 62, 62, 63, 68, 70, 71, 88, 89, 91, 92, 96, 98, 101, 108, 115, 126, 128, 133, 134, 136, 160, 162, 167, 169, 172, 179, 180, 187, 189, 194, 196, 199, 202, 210, 211, 214, 215, 221, 224, 226, 226, 234, 235, 243, 284, 299, 305, 309, 314, 325, 338, 600, 600, 601, 601, 601, 604, 605, 605, 606, 608, 609, 610, 1014, 1014, 1020, 1056, 1056, 1058, 1610, 1616, 1644, 1718, 1724, 1743], "ζ = 1/2": [37, 37, 42, 53, 61, 65, 65, 68, 77, 77, 79, 79, 79, 86, 86, 88, 88, 100, 104, 109, 114, 114, 115, 128, 135, 136, 156, 161, 169, 172, 172, 180, 184, 184, 191, 199, 199, 207, 207, 214, 221, 221, 222, 224, 229, 229, 229, 230, 230, 265, 271, 281, 294, 303, 303, 345, 345, 600, 600, 602, 603, 603, 604, 605, 607, 607, 607, 607, 608, 1014, 1014, 1017, 1057, 1057, 1057, 1601, 1617, 1651, 1710, 1723, 1746]}, "(ζ, ζ, ζ)": {"ζ = 0": [-15, -15, -15, 0, 0, 0, 52, 52, 65, 67, 67, 67, 92, 92, 92, 96, 96, 97, 100, 100, 100, 132, 132, 140, 140, 156, 159, 160, 160, 167, 171, 171, 178, 180, 180, 180, 188, 188, 188, 205, 205, 205, 205, 205, 233, 233, 233, 234, 234, 234, 299, 307, 307, 322, 322, 322, 336, 600, 600, 600, 600, 600, 604, 604, 604, 605, 610, 610, 611, 1014, 1014, 1023, 1056, 1056, 1058, 1615, 1615, 1638, 1726, 1726, 1739], "ζ = 1/4*": [33, 40, 40, 43, 43, 61, 62, 62, 68, 68, 72, 78, 87, 87, 87, 94, 96, 96, 104, 104, 117, 124, 124, 124, 136, 136, 162, 162, 166, 166, 172, 174, 184, 184, 195, 198, 198, 199, 210, 210, 213, 219, 219, 222, 222, 225, 227, 227, 239, 251, 268, 286, 314, 314, 322, 322, 336, 601, 601, 601, 602, 602, 604, 605, 606, 606, 608, 608, 609, 1014, 1014, 1019, 1056, 1056, 1057, 1610, 1610, 1651, 1717, 1717, 1748], "ζ = 1/2": [60, 60, 60, 64, 64, 64, 70, 70, 70, 76, 76, 76, 77, 77, 83, 83, 93, 93, 93, 97, 119, 119, 119, 120, 135, 135, 157, 157, 171, 171, 171, 172, 172, 172, 198, 198, 198, 204, 204, 204, 219, 219, 219, 221, 221, 221, 224, 240, 240, 240, 266, 319, 319, 319, 327, 327, 327, 602, 602, 602, 604, 604, 604, 605, 605, 605, 608, 608, 608, 1014, 1014, 1014, 1056, 1056, 1056, 1601, 1601, 1665, 1710, 1710, 1758]}}, "density_of_states": {"bin_width_cm-1": 100, "percent_of_modes": [22, 23, 18, 6, 0, 0, 15, 0, 0, 0, 7, 0, 0, 0, 0, 0, 4, 4], "percent_imaginary": "<0.1"}, "mean_frequency_cm-1": null, "zero_point_energy_meV_per_atom": null, "vibrational_entropy_J_per_K_mol_atoms": null, "isochoric_heat_capacity_J_per_K_mol_atoms": null}, "ground_state": {"method": "r²SCAN", "program": "our DFT code", "energy_above_hull_meV_per_atom": 3, "magnetic_order": "none"}, "notes_on_the_results": {"notes": ["There are imaginary modes at 1 of the 4 wavevectors that were calculated. The lowest calculated mode is 15i cm⁻¹ at Γ. It has 90% of its kinetic energy on Ba. So the crystal would probably distort at 0 K, unless zero-point motion prevents it. Heat can make such a structure stable, which harmonic phonons can't show.", "The sums over the modes don't count as values, since they need every mode to be real. With every imaginary mode taken as a real one of the same size, the sums over the zone give a mean frequency of 404 cm⁻¹, a zero-point energy of 75.1 meV per atom, and at 298 K an entropy of 26.4 and a heat capacity of 18.8 J/(K·mol of atoms). The lowest gap in the spectrum runs from 345 to 600 cm⁻¹."]}, "run_times": {"this_property": ["Our DFT code, r²SCAN single point (27 atoms, 32 k-points): 14 s on 4 vCPUs (AMD EPYC).", "Our DFT code, r²SCAN single point, 27 runs: from 11 s (27 atoms, 32 k-points) to 48 s (54 atoms, 16 k-points) on 16 vCPUs, summing to 9.1 min.", "Our DFT code, r²SCAN DFPT permittivity and Born charges with their ground state (27 atoms, 32 k-points, further k-points of its own for the field's response): 17 s on 16 vCPUs (AMD EPYC).", "phonopy, phonon spectrum and thermal properties from given force constants (27 atoms): 3 s on 4 vCPUs (AMD EPYC).", "phonopy, phonon density of states from given force constants (27 atoms): 2 s on 4 vCPUs (AMD EPYC).", "phonopy, phonon dispersion from given force constants (27 atoms): 2 s on 4 vCPUs (AMD EPYC).", "Together these used 2.5 vCPU-hours."]}}